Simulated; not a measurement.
{"formula": "CoHf6Br15", "space_group": "Im-3m", "property": "orbital make-up of the electronic states", "method": {"name": "r²SCAN+rVV10, with Löwdin's projections of the states", "program": "our DFT code", "known_error": "In our tests on 61 crystals, our DFT code and VASP agreed within 0.05 eV on a centre and 1 point on a share nine times in ten, but another choice of orbitals often changes a share by 10 to 60% of itself, and typically moves a centre by 0.1 eV, or by 0.3 for an early metal's d and 0.7 for a metal's p."}, "notes": ["Our DFT code projects the states on free atoms' orbitals, made orthogonal by Löwdin's method, and our own script averages over energy, so counts and shares are approximate.", "A shell's centre is the mean energy of the middle 80% of its filled states, over all its element's atoms, and its marks are the means around their 10% and 90% points. Its count includes its share of the bonds, so a formally empty shell has one too.", "Energies are from the valence-band top, and states are counted down to −12 eV, or −17 for Hf 5d and Br 4p. A shell may have gaps between its marks, so its centre is a mean and needn't be a level. Weight in a distant band can pull a mark far out, and the centre too.", "The shares of the highest filled and the lowest empty state are means over any states that are degenerate with them. Those within 0.3 eV can differ, since a flatter band nearby can outweigh that state.", "The rest of the states lies in shells that aren't named, such as most elements' outer s, or in no orbital, as between the atoms. Most metals' empty p shells aren't projected on, so their neighbours' counts and shares take in part of that weight.", "These states are calculated without spin–orbit coupling, which would split Br 4p and Hf 5d.", "The remaining notes are on the crystal's structure and ground state.", "The gap of a halide in r²SCAN+rVV10 is typically 25 to 35% too narrow, by our tests."], "values": {"filled_shells": {"Co 3d": {"electrons_per_atom": 7.7, "centre_eV": -2.08, "lower_mark_eV": -2.9, "upper_mark_eV": -1.8}, "Hf 5d": {"electrons_per_atom": 2.8, "centre_eV": null, "lower_mark_eV": null, "upper_mark_eV": -0.3}, "Br 4p": {"electrons_per_atom": 5.3, "centre_eV": -3.55, "lower_mark_eV": -5.1, "upper_mark_eV": -2.0}}, "shares_within_0.3_eV_of_the_valence_band_top_percent": {"Hf 5d": 69, "Br 4p": 18, "the rest": 13}, "shares_within_0.3_eV_of_the_conduction_band_bottom_percent": {"Hf 5d": 65, "Co 3d": 25, "Br 4p": 7, "the rest": 3}, "shares_of_the_highest_filled_state_percent": {"Hf 5d": 63, "Br 4p": 25, "the rest": 12}, "shares_of_the_lowest_empty_state_percent": {"Hf 5d": 65, "Co 3d": 27, "Br 4p": 5, "the rest": 4}}, "structure": {"cell": {"a": 10.585}, "sites": [["Co", "2a", 0, 0, 0], ["Hf", "12e", 0.2301, 0, 0], ["Br", "6b", 0, 0.5, 0.5], ["Br", "24h", 0, 0.2508, 0.2508]], "relaxed_in": "r²SCAN+rVV10", "starting_structure": "a guess, made by putting other elements into another crystal's structure, and relaxing or resizing it with learned potentials"}, "ground_state": {"method": "r²SCAN+rVV10", "program": "our DFT code", "energy_above_hull_meV_per_atom": 0, "magnetic_order": "none"}, "notes_on_the_results": {"notes": ["Part of Hf 5d lies far down, among the s bands, which pull its lower mark down to −9.5 eV, and can pull its centre too, which comes out at −3.10 eV, so neither is given as a value."]}, "run_times": {"this_property": ["Our DFT code, r²SCAN+rVV10 single point with density of states (22 atoms, 4×4×4 k-mesh, 8×8×8 k-mesh for the density of states): 57 s on 16 vCPUs (Intel Xeon)."]}}